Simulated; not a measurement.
{"material": "F-43m CuI(110) on P2₁/c As₂Se₃(010)", "family": "junctions of semiconductors and insulators", "design": {"substrate": "As2Se3", "film": "CuI", "fit": 1}, "method": "One abrupt interface between two stoichiometric slabs in vacuum, at 0 K, with the film strained to the substrate. Indices are on the axes of each space group's standard setting. Each crystal was relaxed beforehand in r²SCAN+rVV10 in VASP. The learned potential PET-MAD ranked its faces and endings, and with D3 chose the arrangement, and but for magnetic metals and some other magnets set the film's thinning and inner displacements and each slab's far face, which DFT holds as they are. r²SCAN+rVV10 in our DFT code (PAW, 480 eV, dipole correction) relaxed up to 6 Å on each side of the interface, and the same atoms of each slab alone, for up to three pairs of endings. The values are those of the pair with the highest work of separation less the cost of its two cuts, which is the potential's less what the bare slabs gain in DFT. Band edges are those of the unstrained bulk crystals in HSE06, plus any spin–orbit shift from r²SCAN in VASP, lined up by the atoms' potentials in each slab's middle, and followed to the interface along any field there.", "check_against_measurements": {"summary": "The valence offsets were compared with published measurements on 103 pairs, whatever face was measured, and the conduction offsets on 40, many of them derived from measured gaps. They were 0.91 and 0.93 eV off (root mean square). Half of the valence offsets were within 0.38 eV, but 19 missed by over 1 eV, and the worst by 3.9 eV. Sorted afterwards, those with a face that is said to be made neutral by a partly filled plane, or with a warning of a field, did no better than predicting no change, and those with a gap of over 6 eV were about 1.2 eV off. The work and the dipole are unchecked. About a fifth of the library was added after this comparison: most of its magnets, ordered alloys and semimetals, every crystal of over 24 atoms, and those with Pr, Nd or a noble gas.", "properties": {"valence offset": {"bar": "missed, with a mean error in a change of 0.92 eV, against a bar of 0.35 and 1.76 for predicting no change", "least_change_taken_as_resolved": "0.95 eV"}, "conduction offset": {"bar": "missed, with a mean error in a change of 0.70 eV, against a bar of 0.35 and 1.42 for predicting no change", "least_change_taken_as_resolved": "0.95 eV"}}}, "known_limit": "Our DFT code often warns that a k-mesh, which is shifted off Γ, lacks the crystal's symmetry. For 107 bulk crystals with that warning, the HSE06 gaps were within 0.1 eV of VASP's. Its effect on the slabs is untested.", "warnings": ["Nothing tests how far the two crystals would react in time, or whether this interface could be grown. Other faces, endings or oxygen contents can give very different values."], "caution": "Some of these results are doubtful; see the notes after them.", "substrate": {"formula": "As2Se3", "space_group": "P2_1/c", "lattice_lengths_A": [4.306, 9.982, 12.828], "face": "(010)", "cells_in_the_ending": 1, "outer_planes_before_relaxing": "Se₂, As₂Se at 1.0 Å, As₂Se at 2.2 Å, Se₂ at 3.0 Å", "on_the_relaxed_bare_face": "each element's outermost atom lies at a depth of 0.0 Å for Se and 0.8 Å for As", "hse06_gap_eV": 1.96, "r2scan_rvv10_gap_without_spin_orbit_coupling_eV": 1.47, "spin_orbit_coupling_included": true, "bare_ionisation_energy_eV": 5.66, "bare_electron_affinity_eV": 3.69}, "film": {"formula": "CuI", "space_group": "F-43m", "lattice_lengths_A": [5.985, 5.985, 5.985], "face": "(110)", "cells_in_the_ending": 1, "outer_planes_before_relaxing": "CuI, CuI at 2.1 Å", "on_the_relaxed_bare_face": "each element's outermost atom lies at a depth of 0.0 Å for I and 1.2 Å for Cu", "note": "The lattice lengths are the unstrained crystal's, and the bare levels the strained film's.", "hse06_gap_eV": 2.56, "r2scan_rvv10_gap_without_spin_orbit_coupling_eV": 1.67, "spin_orbit_coupling_included": true, "bare_ionisation_energy_eV": 5.45, "bare_electron_affinity_eV": 2.89}, "fit": "2 cells of CuI(110) on 1 of As₂Se₃(010), with [1-10] along [100], in 52.2 Å² and 86 atoms; the film is strained by +2.0% and +1.0% in the plane and −1.2% along its normal", "values": {"valence_offset_eV": 0.64, "conduction_offset_eV": 1.24, "work_of_separation_J_per_m2": 0.31, "shortest_distance_across_A": 2.39, "interface_dipole_eV": 0.43, "alignment": "staggered (type II), with the lower conduction edge in As₂Se₃ and the higher valence edge in CuI"}, "standard_errors": {}, "definitions": {"valence_offset_eV": "The film's valence edge less the substrate's.", "conduction_offset_eV": "The film's conduction edge less the substrate's.", "work_of_separation_J_per_m2": "The energy to part the interface into two relaxed slabs, with the film still strained.", "shortest_distance_across_A": "The shortest distance between an atom of the substrate and one of the film.", "interface_dipole_eV": "How far joining raises the film's levels against the substrate's, from where a common vacuum level puts them."}, "search": ["the learned potential PET-MAD, with D3's dispersion, relaxed 32 placings, and has a work of separation of 0.33 J/m² for this one", "As₂Se₃ ends, before relaxing and in one cell of its face, in Se₂, As₂Se at 1.0 Å, As₂Se at 2.2 Å, Se₂ at 3.0 Å", "CuI ends, before relaxing and in one cell of its face, in CuI, CuI at 2.1 Å"], "other_endings": [], "bonding": "shortest distance across 2.39 Å (Cu–Se, the film's atom first); contacts within 1.17 times their covalent radii and 0.7 Å of both atoms' shortest: Cu–Se 3.8 per nm² at 2.39–2.50 Å", "structure": {"cell_A": [[4.306, 0.0, 0.0], [-0.109, 12.122, 0.0], [0.0, 0.0, 56.0]], "symbols": "Se Se As As Se Se As As Se Se Se Se As As Se Se As As Se Se Se Se As As Se Se As As Se Se Se Se As As Se Se As As Se Se Se Se As As Se Se As As Se Se Cu I Cu I Cu I Cu I Cu I Cu I Cu I Cu I Cu I Cu I Cu I Cu I Cu I Cu I Cu I Cu I Cu I Cu I", "substrate_atoms": 50, "positions_from_the_learned_potential_A": [[2.31, 10.37, 7.02], [2.38, 4.96, 7.18], [3.85, 12.05, 7.87], [3.94, 3.3, 8.02], [0.33, 7.64, 8.07], [2.53, 1.57, 9.01], [1.75, 9.35, 9.11], [1.75, 6.02, 9.23], [0.17, 11.0, 9.93], [0.22, 4.33, 10.11], [4.12, 7.92, 12.01], [4.18, 1.18, 12.29], [2.62, 6.2, 12.86], [2.61, 2.86, 13.07], [1.81, 10.65, 13.12], [4.01, 4.59, 14.08], [0.4, 8.92, 14.13], [0.52, 0.13, 14.35], [1.97, 7.25, 14.91], [2.02, 1.86, 15.19], [2.17, 10.26, 17.0], [2.23, 4.88, 17.28], [3.68, 11.99, 17.85], [3.8, 3.2, 18.07], [0.18, 7.53, 18.11], [2.39, 1.47, 19.07], [1.59, 9.26, 19.12], [1.58, 5.93, 19.34], [0.02, 10.94, 19.9], [0.07, 4.2, 20.18], [4.12, 7.92, 21.99], [4.18, 1.18, 22.28], [2.62, 6.2, 22.84], [2.61, 2.86, 23.06], [1.81, 10.65, 23.1], [4.01, 4.59, 24.06], [0.4, 8.92, 24.11], [0.52, 0.13, 24.33], [1.97, 7.25, 24.89], [2.02, 1.86, 25.18], [2.28, 10.35, 27.05], [2.31, 4.92, 27.27], [3.8, 11.99, 27.98], [3.89, 3.27, 28.06], [0.29, 7.62, 28.22], [2.43, 1.52, 28.91], [1.77, 9.3, 29.16], [1.73, 5.97, 29.35], [0.26, 10.96, 30.15], [0.02, 4.38, 30.21], [4.07, 2.75, 47.73], [1.95, 2.08, 48.98], [2.53, 0.67, 46.95], [0.13, 11.21, 46.84], [0.02, 3.4, 44.98], [2.19, 1.97, 44.71], [2.22, 0.32, 42.71], [-0.04, 10.96, 42.71], [0.04, 3.35, 40.62], [2.2, 1.87, 40.62], [2.22, 0.32, 38.53], [-0.04, 10.96, 38.53], [0.03, 3.39, 36.39], [2.19, 1.92, 36.49], [2.24, 0.28, 34.48], [-0.03, 10.95, 34.37], [0.22, 3.19, 32.3], [2.35, 1.81, 32.45], [4.01, 8.82, 47.73], [1.89, 8.14, 48.98], [2.47, 6.73, 46.95], [0.18, 5.15, 46.84], [-0.04, 9.46, 44.98], [2.14, 8.03, 44.71], [2.17, 6.38, 42.71], [0.02, 4.9, 42.71], [-0.01, 9.41, 40.62], [2.14, 7.93, 40.62], [2.17, 6.38, 38.53], [0.02, 4.9, 38.53], [0.01, 9.4, 36.43], [2.16, 7.93, 36.45], [2.18, 6.4, 34.34], [0.03, 4.94, 34.3], [4.14, 9.53, 32.11], [2.03, 8.03, 32.32]], "relaxed_positions_A": [[2.31, 10.37, 7.02], [2.38, 4.96, 7.18], [3.85, 12.05, 7.87], [3.94, 3.3, 8.02], [0.33, 7.64, 8.07], [2.53, 1.57, 9.01], [1.75, 9.35, 9.11], [1.75, 6.02, 9.23], [0.17, 11.0, 9.93], [0.22, 4.33, 10.11], [4.12, 7.92, 12.01], [4.18, 1.18, 12.29], [2.62, 6.2, 12.86], [2.61, 2.86, 13.07], [1.81, 10.65, 13.12], [4.01, 4.59, 14.08], [0.4, 8.92, 14.13], [0.52, 0.13, 14.35], [1.97, 7.25, 14.91], [2.02, 1.86, 15.19], [2.17, 10.26, 17.0], [2.23, 4.88, 17.28], [3.68, 11.99, 17.85], [3.8, 3.2, 18.07], [0.18, 7.53, 18.11], [2.39, 1.47, 19.07], [1.59, 9.26, 19.12], [1.58, 5.93, 19.34], [0.02, 10.94, 19.9], [0.07, 4.2, 20.18], [4.12, 7.92, 21.99], [4.18, 1.18, 22.28], [2.62, 6.2, 22.84], [2.61, 2.86, 23.06], [1.81, 10.65, 23.1], [4.01, 4.59, 24.06], [0.4, 8.92, 24.11], [0.52, 0.13, 24.33], [1.97, 7.25, 24.89], [2.02, 1.86, 25.18], [2.28, 10.33, 27.04], [2.29, 4.89, 27.26], [3.79, 11.98, 27.96], [3.88, 3.25, 28.07], [0.28, 7.59, 28.16], [2.44, 1.5, 28.93], [1.73, 9.28, 29.15], [1.7, 5.96, 29.33], [0.2, 10.92, 30.13], [0.0, 4.36, 30.21], [4.08, 2.77, 47.73], [1.96, 2.1, 48.98], [2.54, 0.68, 46.95], [0.14, 11.22, 46.84], [0.02, 3.41, 44.98], [2.2, 1.98, 44.71], [2.23, 0.33, 42.71], [-0.03, 10.97, 42.71], [0.05, 3.36, 40.62], [2.21, 1.88, 40.62], [2.23, 0.33, 38.53], [-0.03, 10.97, 38.53], [0.04, 3.41, 36.39], [2.19, 1.93, 36.49], [2.24, 0.28, 34.5], [-0.02, 10.96, 34.36], [0.19, 3.18, 32.29], [2.34, 1.8, 32.45], [4.02, 8.83, 47.73], [1.9, 8.16, 48.98], [2.48, 6.75, 46.95], [0.19, 5.16, 46.84], [-0.03, 9.48, 44.98], [2.15, 8.04, 44.71], [2.18, 6.39, 42.71], [0.03, 4.91, 42.71], [-0.0, 9.42, 40.62], [2.15, 7.94, 40.62], [2.18, 6.39, 38.53], [0.03, 4.91, 38.53], [0.01, 9.4, 36.44], [2.17, 7.94, 36.44], [2.19, 6.41, 34.34], [0.04, 4.95, 34.27], [4.21, 9.51, 32.18], [2.07, 8.04, 32.28]], "largest_force_eV_per_A": 0.027}, "notes_on_the_results": {"warnings": ["Alone, the slab of CuI has rearranged, moving an atom of Cu by 1.4 Å. Its bare levels are that slab's, and the work is measured against it."]}, "run_times": ["structure search with the learned potential PET-MAD and D3 (86 atoms): 153 s on 16 vCPUs (AMD EPYC).", "r²SCAN+rVV10 potentials and edges of a bulk crystal in our DFT code, 2 runs (2 to 20 atoms): 7 to 13 s each on 16 vCPUs (AMD EPYC, Intel Xeon).", "HSE06 band edges of a bulk crystal in our DFT code, 2 runs (2 to 20 atoms): 7 to 35 s each on 16 vCPUs (AMD EPYC).", "r²SCAN+rVV10 relaxation of a slab in our DFT code, 3 runs (36 to 86 atoms): 52 to 306 s each on 16 vCPUs (Intel Xeon).", "r²SCAN+rVV10 single point of a slab in our DFT code, 3 runs (36 to 86 atoms): 32 to 200 s each on 16 vCPUs (AMD EPYC, Intel Xeon)."]}